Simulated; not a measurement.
{"formula": "Li3Mg2SbS6", "space_group": "C2/m", "property": "orbital make-up of the electronic states", "method": {"name": "r²SCAN, with Löwdin's projections of the states", "program": "our DFT code", "known_error": "In our tests on 61 crystals, our DFT code and VASP agreed within 0.05 eV on a centre and 1 point on a share nine times in ten, but another choice of orbitals often changes a share by 10 to 60% of itself, and typically moves a centre by 0.1 eV, or by 0.3 for an early metal's d and 0.7 for a metal's p."}, "notes": ["Our DFT code projects the states on free atoms' orbitals, made orthogonal by Löwdin's method, and our own script averages over energy, so counts and shares are approximate.", "A shell's centre is the mean energy of the middle 80% of its filled states, over all its element's atoms, and its marks are the means around their 10% and 90% points. Its count includes its share of the bonds, so a formally empty shell has one too.", "Energies are from the valence-band top, and states are counted down to −17 eV. A shell may have gaps between its marks, so its centre is a mean and needn't be a level. Weight in a distant band can pull a mark far out, and the centre too.", "The shares of the highest filled and the lowest empty state are means over any states that are degenerate with them. Those within 0.3 eV can differ, since a flatter band nearby can outweigh that state.", "The rest of the states lies in shells that aren't named, such as most elements' outer s, or in no orbital, as between the atoms. Most metals' empty p shells aren't projected on, so their neighbours' counts and shares take in part of that weight.", "These states are calculated without spin–orbit coupling, which would split Sb 5p.", "The remaining notes are on the crystal's structure and ground state.", "The gap in r²SCAN is typically 20 to 30% too narrow, by our tests."], "values": {"filled_shells": {"Sb 5s": {"electrons_per_atom": 1.4, "centre_eV": -9.96, "lower_mark_eV": -13.8, "upper_mark_eV": -7.6}, "Sb 5p": {"electrons_per_atom": 2.4, "centre_eV": null, "lower_mark_eV": null, "upper_mark_eV": -2.8}, "S 3p": {"electrons_per_atom": 5.1, "centre_eV": -1.79, "lower_mark_eV": -4.1, "upper_mark_eV": -0.4}}, "shares_within_0.3_eV_of_the_valence_band_top_percent": {"S 3p": 98, "the rest": 2}, "shares_within_0.3_eV_of_the_conduction_band_bottom_percent": {"S 3p": 60, "Sb 5s": 28, "the rest": 12}, "shares_of_the_highest_filled_state_percent": {"S 3p": 99, "the rest": 1}, "shares_of_the_lowest_empty_state_percent": {"S 3p": 59, "Sb 5s": 28, "the rest": 13}}, "structure": {"cell": {"a": 6.375, "b": 11.073, "c": 6.455, "beta": 108.94}, "sites": [["Li", "2a", 0, 0, 0], ["Li", "4g", 0, 0.3507, 0], ["Mg", "4h", 0, 0.1684, 0.5], ["Sb", "2d", 0, 0.5, 0.5], ["S", "4i", 0.2529, 0, 0.7326], ["S", "8j", 0.2375, 0.3399, 0.739]], "relaxed_in": "r²SCAN", "starting_structure": "a guess, made by putting other elements into another crystal's structure, and relaxing or resizing it with learned potentials"}, "ground_state": {"method": "r²SCAN", "program": "our DFT code", "energy_above_hull_meV_per_atom": 16, "magnetic_order": "none"}, "notes_on_the_results": {"notes": ["Part of Sb 5p lies far down, among the s bands, which pull its lower mark down to −12.1 eV, and can pull its centre too, which comes out at −6.19 eV, so neither is given as a value."]}, "run_times": {"this_property": ["Our DFT code, r²SCAN single point with density of states (12 atoms, 100 k-points, 1,089-point k-mesh for the density of states): 29 s on 16 vCPUs (Intel Xeon)."]}}